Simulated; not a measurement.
{"material": "P-4m2 InGaAs₂(112) [zincblende (110)] on Ia-3 Tm₂O₃(110)", "family": "junctions of semiconductors and insulators", "design": {"substrate": "Tm2O3", "film": "InGaAs2", "fit": 1}, "method": "One abrupt interface between two stoichiometric slabs in vacuum, at 0 K, with the film strained to the substrate. Indices are on the axes of each space group's standard setting. Each crystal was relaxed beforehand in r²SCAN+rVV10 in VASP. The learned potential PET-MAD ranked its faces and endings, and with D3 chose the arrangement, and but for magnetic metals and some other magnets set the film's thinning and inner displacements and each slab's far face, which DFT holds as they are. r²SCAN+rVV10 in our DFT code (PAW, 480 eV, dipole correction) relaxed up to 6 Å on each side of the interface, and the same atoms of each slab alone, for up to three pairs of endings. The values are those of the pair with the highest work of separation less the cost of its two cuts, which is the potential's less what the bare slabs gain in DFT. Band edges are those of the unstrained bulk crystals in HSE06, plus any spin–orbit shift from r²SCAN in VASP, lined up by the atoms' potentials in each slab's middle, and followed to the interface along any field there.", "check_against_measurements": {"summary": "The valence offsets were compared with published measurements on 103 pairs, whatever face was measured, and the conduction offsets on 40, many of them derived from measured gaps. They were 0.91 and 0.93 eV off (root mean square). Half of the valence offsets were within 0.38 eV, but 19 missed by over 1 eV, and the worst by 3.9 eV. Sorted afterwards, those with a face that is said to be made neutral by a partly filled plane, or with a warning of a field, did no better than predicting no change, and those with a gap of over 6 eV were about 1.2 eV off. The work and the dipole are unchecked. About a fifth of the library was added after this comparison: most of its magnets, ordered alloys and semimetals, every crystal of over 24 atoms, and those with Pr, Nd or a noble gas.", "properties": {"valence offset": {"bar": "missed, with a mean error in a change of 0.92 eV, against a bar of 0.35 and 1.76 for predicting no change", "least_change_taken_as_resolved": "0.95 eV"}, "conduction offset": {"bar": "missed, with a mean error in a change of 0.70 eV, against a bar of 0.35 and 1.42 for predicting no change", "least_change_taken_as_resolved": "0.95 eV"}}}, "known_limit": "Where our DFT code holds a lanthanide's 4f shell in the core, it uses pslibrary's PAW files with an added f projector. That projector was set by agreement with VASP, so a repeat in VASP isn't wholly independent.", "warnings": ["The 4f electrons of Tm are held in the core, as for a trivalent atom, by pslibrary's PAW files with an added f projector that was set by agreement with VASP.", "Only those faces of Tm₂O₃ that have small cells were tried, so it may have one of lower energy.", "InGaAs₂ is a small ordered cell, which stands for a crystal whose mixed atoms are usually disordered. Its gap and band edges may differ from a random one's by a few tenths of an eV.", "Nothing tests how far the two crystals would react in time, or whether this interface could be grown. Other faces, endings or oxygen contents can give very different values."], "substrate": {"formula": "Tm2O3", "space_group": "Ia-3", "lattice_lengths_A": [10.362, 10.362, 10.362], "face": "(110)", "cells_in_the_ending": 1, "outer_planes_before_relaxing": "Tm₃O₃, TmO₃ at 0.4 Å, TmO₃ at 1.9 Å, Tm₃O₂ at 2.2 Å", "on_the_relaxed_bare_face": "each element's outermost atom lies at a depth of 0.0 Å for O and 0.1 Å for Tm", "hse06_gap_eV": 5.64, "r2scan_rvv10_gap_without_spin_orbit_coupling_eV": 4.57, "spin_orbit_coupling_included": true, "bare_ionisation_energy_eV": 6.03, "bare_electron_affinity_eV": 0.39}, "film": {"formula": "InGaAs2", "space_group": "P-4m2", "lattice_lengths_A": [4.129, 4.129, 5.929], "face": "(112)", "cells_in_the_ending": 1, "outer_planes_before_relaxing": "InGaAs₂, InGaAs₂ at 2.2 Å", "on_the_relaxed_bare_face": "each element's outermost atom lies at a depth of 0.0 Å for As, 0.7 Å for In and 0.8 Å for Ga", "note": "The lattice lengths are the unstrained crystal's, and the bare levels the strained film's.", "hse06_gap_eV": 0.56, "r2scan_rvv10_gap_without_spin_orbit_coupling_eV": 0.33, "spin_orbit_coupling_included": true, "bare_ionisation_energy_eV": 5.09, "bare_electron_affinity_eV": 4.53}, "fit": "3 cells of InGaAs₂(112) on 2 of Tm₂O₃(110), with [20-1] along [001], in 151.9 Å² and 332 atoms; the film is strained by +2.5% and +1.7% in the plane and −1.2% along its normal", "values": {"valence_offset_eV": 2.68, "conduction_offset_eV": -2.41, "work_of_separation_J_per_m2": 0.7, "shortest_distance_across_A": 1.95, "interface_dipole_eV": 1.74, "alignment": "straddling (type I), with the lower conduction edge in InGaAs₂ and the higher valence edge in InGaAs₂"}, "standard_errors": {"work_of_separation_J_per_m2": 0.05, "valence_offset_eV": 0.17, "conduction_offset_eV": 0.17, "interface_dipole_eV": 0.07, "shortest_distance_across_A": 0.05}, "definitions": {"valence_offset_eV": "The film's valence edge less the substrate's.", "conduction_offset_eV": "The film's conduction edge less the substrate's.", "work_of_separation_J_per_m2": "The energy to part the interface into two relaxed slabs, with the film still strained.", "shortest_distance_across_A": "The shortest distance between an atom of the substrate and one of the film.", "interface_dipole_eV": "How far joining raises the film's levels against the substrate's, from where a common vacuum level puts them.", "standard_errors": "Rough allowances for tied endings, a field in a slab, charge in r²SCAN's bands or a semimetal's gap on the k-mesh. They aren't statistical, and leave out the method's own error."}, "search": ["the learned potential PET-MAD, with D3's dispersion, relaxed 64 placings of 2 pairs of endings, and has a work of separation of 0.72 J/m² for this one", "Tm₂O₃ ends, before relaxing and in one cell of its face, in Tm₃O₃, TmO₃ at 0.4 Å, TmO₃ at 1.9 Å, Tm₃O₂ at 2.2 Å", "InGaAs₂ ends, before relaxing and in one cell of its face, in InGaAs₂, InGaAs₂ at 2.2 Å", "InGaAs₂'s indices are on its ordered cell's axes, and its (112) is the (110) face of its parent zincblende", "the potential has no spin, and was given Y in place of Tm"], "other_endings": ["in the same DFT with Tm₂O₃ ending in TmO₃, Tm₃O₂ at 0.4 Å, O at 0.6 Å, Tm₃O₃ at 2.0 Å, which ranks 0.11 J/m² behind: valence offset +3.01 eV, conduction offset −2.08 eV, dipole +1.87 eV and work of separation 0.59 J/m², with a bare ionisation energy of 6.23 eV for Tm₂O₃ and As–O nearest across (its joined cell's furthest atom, of Ga, moved 0.91 Å)", "another pair of endings ties with the first, in this ranking or in the potential's alone, so its values could have come first"], "bonding": "shortest distance across 1.95 Å (Ga–O, the film's atom first); contacts within 1.17 times their covalent radii and 0.7 Å of both atoms' shortest: Ga–O 1.3 per nm² at 1.95–2.04 Å, In–O 2.0 per nm² at 2.20–2.33 Å, As–Tm 5.3 per nm² at 2.84–3.25 Å, In–Tm 0.7 per nm² at 3.29 Å, Ga–Tm 0.7 per nm² at 3.57 Å", "structure": {"cell_A": [[5.983, 8.461, 0.0], [-11.965, 8.461, 0.0], [0.0, 0.0, 53.76]], "symbols": "O Tm O O Tm Tm O O Tm O Tm O O O Tm Tm O O O Tm O Tm O O Tm Tm O O Tm O Tm O O O Tm Tm O O O Tm O Tm O O Tm Tm O O Tm O Tm O O O Tm Tm O O O Tm O Tm O O Tm Tm O O Tm O Tm O O O Tm Tm O O O Tm O Tm O O Tm Tm O O Tm O Tm O O O Tm Tm O O O Tm O Tm O O Tm Tm O O Tm O Tm O O O Tm Tm O O O Tm O Tm O O Tm Tm O O Tm O Tm O O O Tm Tm O O O Tm O Tm O O Tm Tm O O Tm O Tm O O O Tm Tm O O O Tm O Tm O O Tm Tm O O Tm O Tm O O O Tm Tm O O O Tm O Tm O O Tm Tm O O Tm O Tm O O O Tm Tm O O O Tm As In Ga As As In Ga As As In Ga As As In Ga As As In Ga As As In Ga As As In Ga As As In Ga As As In Ga As As In Ga As As In Ga As As In Ga As As In Ga As As In Ga As As In Ga As As In Ga As As In Ga As As In Ga As As In Ga As As In Ga As As In Ga As As In Ga As As In Ga As As In Ga As As In Ga As As In Ga As As In Ga As As In Ga As As In Ga As As In Ga As As In Ga As As In Ga As As In Ga As", "substrate_atoms": 200, "positions_from_the_learned_potential_A": [[0.82, 4.18, 6.69], [-7.7, 8.68, 6.86], [-8.18, 10.79, 6.75], [-5.42, 14.3, 6.89], [1.49, 2.15, 7.04], [4.52, 6.4, 7.1], [2.39, 6.8, 6.92], [-3.69, 10.32, 7.26], [-1.26, 4.06, 7.25], [-9.72, 8.46, 7.31], [1.67, 5.23, 8.43], [5.14, 7.65, 8.7], [-6.84, 9.21, 8.74], [-8.01, 13.58, 8.71], [-7.67, 11.38, 8.83], [-1.66, 7.12, 8.78], [-5.51, 11.78, 9.0], [2.0, 3.0, 8.99], [-0.47, 5.26, 8.98], [-4.64, 9.68, 9.11], [-0.73, 8.37, 10.42], [4.28, 6.45, 10.53], [1.98, 6.26, 10.49], [-0.46, 2.25, 10.7], [-1.48, 4.24, 10.76], [-7.48, 8.45, 10.77], [-5.51, 14.67, 10.83], [-7.98, 10.66, 10.98], [-10.26, 10.46, 10.99], [-5.25, 8.52, 11.09], [-1.3, 7.26, 12.43], [-5.53, 11.63, 12.5], [-7.99, 13.93, 12.51], [-0.46, 5.14, 12.59], [1.69, 5.57, 12.67], [-4.29, 9.8, 12.67], [2.01, 3.4, 12.75], [0.84, 7.68, 12.82], [-11.12, 9.24, 12.83], [-7.68, 11.77, 12.91], [3.83, 8.46, 14.18], [-4.68, 12.83, 14.26], [-2.28, 6.58, 14.26], [-8.26, 10.25, 14.41], [4.49, 6.35, 14.5], [-10.47, 10.58, 14.5], [-0.71, 2.44, 14.58], [2.28, 6.11, 14.74], [1.69, 8.32, 14.74], [-6.82, 12.7, 14.82], [-4.29, 9.38, 16.09], [2.15, 3.45, 16.17], [-0.84, 5.01, 16.17], [-10.98, 9.29, 16.25], [-1.69, 7.12, 16.33], [-7.68, 11.35, 16.33], [0.46, 7.55, 16.41], [5.0, 7.22, 16.49], [-6.44, 9.52, 16.5], [1.3, 5.43, 16.57], [-6.69, 12.6, 17.84], [1.3, 2.26, 17.92], [-3.97, 10.53, 17.93], [2.53, 6.49, 18.08], [-7.48, 8.46, 18.16], [-1.5, 4.23, 18.16], [-8.52, 10.43, 18.25], [-2.01, 6.39, 18.4], [-7.28, 14.67, 18.41], [0.71, 4.32, 18.48], [-7.31, 11.51, 19.85], [0.46, 7.38, 19.9], [-10.94, 9.67, 19.93], [-6.44, 9.38, 19.93], [-4.3, 9.82, 20.1], [1.7, 5.53, 20.08], [5.04, 7.61, 20.15], [-5.14, 11.96, 20.34], [-8.14, 13.51, 20.18], [-1.71, 7.55, 20.29], [0.99, 4.17, 21.75], [-7.59, 8.55, 21.66], [-8.3, 10.73, 21.7], [-5.21, 14.49, 22.01], [-10.48, 10.48, 21.99], [4.49, 6.37, 22.0], [2.28, 6.65, 22.05], [-3.77, 10.31, 22.33], [-1.27, 4.18, 22.24], [-9.73, 8.38, 22.31], [1.79, 5.16, 23.56], [5.23, 7.82, 23.58], [-6.56, 9.33, 23.39], [-7.99, 13.14, 23.2], [-7.74, 11.15, 23.82], [-1.66, 7.21, 23.78], [-5.56, 11.66, 24.43], [-10.02, 10.87, 24.26], [-0.3, 5.61, 23.88], [-4.66, 9.59, 24.15], [-2.17, 12.64, 6.69], [1.28, 8.68, 6.86], [0.79, 10.79, 6.75], [-2.43, 5.84, 6.89], [-1.5, 10.62, 7.04], [-4.45, 6.4, 7.1], [-6.59, 6.8, 6.92], [-0.7, 1.86, 7.26], [-4.25, 12.52, 7.25], [-0.75, 8.46, 7.31], [-7.3, 5.23, 8.43], [-3.83, 7.65, 8.7], [2.14, 9.21, 8.74], [-5.02, 5.12, 8.71], [1.31, 11.38, 8.83], [-4.65, 15.59, 8.78], [-2.52, 3.32, 9.0], [-0.99, 11.46, 8.99], [-3.46, 13.73, 8.98], [-1.65, 1.22, 9.11], [-9.7, 8.37, 10.42], [-4.69, 6.45, 10.53], [-6.99, 6.26, 10.49], [-3.45, 10.72, 10.7], [-4.47, 12.7, 10.76], [1.49, 8.45, 10.77], [-2.52, 6.21, 10.83], [0.99, 10.66, 10.98], [-1.29, 10.46, 10.99], [3.72, 8.52, 11.09], [-4.29, 15.72, 12.43], [-2.53, 3.17, 12.5], [-5.0, 5.47, 12.51], [-3.45, 13.6, 12.59], [-7.28, 5.57, 12.67], [-1.3, 1.34, 12.67], [-0.98, 11.86, 12.75], [-8.13, 7.68, 12.82], [-2.15, 9.24, 12.83], [1.3, 11.77, 12.91], [-5.14, 8.46, 14.18], [-1.69, 4.37, 14.26], [-5.27, 15.04, 14.26], [0.71, 10.25, 14.41], [-4.49, 6.35, 14.5], [-1.5, 10.58, 14.5], [-3.7, 10.9, 14.58], [-6.69, 6.11, 14.74], [-7.28, 8.32, 14.74], [-3.83, 4.24, 14.82], [4.68, 9.38, 16.09], [-0.84, 11.91, 16.17], [-3.83, 13.47, 16.17], [-2.01, 9.29, 16.25], [-4.68, 15.58, 16.33], [1.3, 11.35, 16.33], [-8.52, 7.55, 16.41], [-3.97, 7.22, 16.49], [2.53, 9.52, 16.5], [-1.69, 13.89, 16.57], [-3.7, 4.14, 17.84], [-1.69, 10.72, 17.92], [-0.98, 2.07, 17.93], [-6.44, 6.49, 18.08], [1.5, 8.46, 18.16], [-4.49, 12.69, 18.16], [0.46, 10.43, 18.25], [-5.0, 14.85, 18.4], [-4.29, 6.21, 18.41], [-2.28, 12.78, 18.48], [-4.27, 3.04, 19.83], [-8.49, 7.37, 19.88], [-2.03, 9.73, 19.93], [2.54, 9.37, 19.97], [-1.28, 1.34, 20.05], [-7.31, 5.52, 20.07], [-4.0, 7.61, 20.21], [-2.1, 3.53, 20.22], [-5.14, 5.01, 20.25], [-4.66, 15.94, 20.31], [-2.32, 12.76, 21.71], [1.31, 8.6, 21.7], [0.68, 10.84, 21.67], [-2.27, 6.13, 21.93], [-1.53, 10.63, 21.98], [-4.49, 6.28, 22.02], [-6.68, 6.57, 22.03], [-0.72, 1.91, 22.13], [-4.4, 12.51, 22.44], [-0.87, 8.51, 22.31], [-1.31, 13.59, 23.61], [-3.89, 7.52, 23.83], [2.2, 9.24, 23.55], [-5.06, 5.09, 24.01], [1.22, 11.3, 23.81], [-4.7, 15.66, 23.8], [-2.68, 3.32, 23.53], [-1.0, 11.5, 23.88], [-3.39, 13.78, 24.3], [-1.79, 1.28, 23.87], [-6.58, 7.5, 47.07], [1.61, 2.87, 46.35], [-6.3, 12.75, 46.27], [-4.9, 14.66, 46.92], [4.36, 8.12, 44.79], [-7.2, 8.82, 44.85], [-5.21, 15.87, 44.78], [-9.77, 9.47, 44.64], [-4.65, 14.48, 42.76], [3.72, 9.55, 42.65], [1.75, 2.48, 42.66], [-6.82, 7.4, 42.63], [-9.65, 9.53, 40.7], [-5.25, 15.87, 40.62], [-7.25, 8.81, 40.63], [4.15, 8.05, 40.54], [-6.69, 7.41, 38.65], [-2.29, 13.75, 38.56], [3.69, 9.5, 38.57], [-4.86, 14.39, 38.49], [4.24, 8.1, 36.59], [-7.31, 8.8, 36.51], [-5.32, 15.84, 36.52], [-9.87, 9.44, 36.44], [-4.76, 14.44, 34.54], [3.63, 9.49, 34.46], [-2.36, 13.71, 34.46], [-6.91, 7.32, 34.38], [-9.78, 9.49, 32.49], [-5.38, 15.83, 32.4], [-7.37, 8.76, 32.41], [4.03, 8.01, 32.33], [-6.8, 7.36, 30.38], [1.6, 2.4, 30.3], [3.5, 9.56, 30.5], [-4.91, 14.29, 30.37], [4.18, 7.95, 28.75], [-7.39, 8.66, 28.16], [-5.37, 15.93, 28.62], [-9.92, 9.45, 28.13], [-5.14, 14.87, 26.53], [-6.18, 12.53, 26.34], [1.54, 2.61, 26.15], [-7.21, 7.37, 25.84], [1.4, 10.32, 47.07], [-2.38, 14.15, 46.35], [-4.3, 7.11, 46.27], [-2.91, 9.02, 46.92], [-5.61, 10.94, 44.79], [0.78, 11.64, 44.85], [-3.21, 10.23, 44.78], [-1.79, 12.29, 44.64], [-2.66, 8.84, 42.76], [-6.26, 12.37, 42.65], [-2.24, 13.76, 42.66], [1.16, 10.22, 42.63], [-1.68, 12.35, 40.7], [-3.26, 10.23, 40.62], [0.73, 11.63, 40.63], [-5.82, 10.88, 40.54], [1.28, 10.23, 38.65], [-0.3, 8.11, 38.56], [-6.28, 12.32, 38.57], [-2.86, 8.75, 38.49], [-5.73, 10.92, 36.59], [0.67, 11.62, 36.51], [-3.32, 10.19, 36.52], [-1.9, 12.26, 36.44], [-2.77, 8.8, 34.54], [-6.34, 12.31, 34.46], [-0.36, 8.07, 34.46], [1.06, 10.14, 34.38], [-1.8, 12.31, 32.49], [-3.38, 10.19, 32.4], [0.61, 11.58, 32.41], [-5.95, 10.83, 32.33], [1.1, 10.26, 30.42], [-2.35, 13.66, 30.28], [-6.36, 12.22, 30.31], [-2.96, 8.71, 30.27], [-5.77, 10.81, 28.29], [0.48, 11.7, 28.27], [-3.35, 10.15, 28.28], [-2.1, 12.29, 28.01], [-2.74, 8.72, 26.33], [-4.67, 6.44, 25.68], [-2.92, 14.03, 26.25], [1.13, 9.99, 26.41], [-8.58, 13.14, 47.07], [-0.39, 8.51, 46.35], [3.67, 9.93, 46.27], [-0.91, 3.38, 46.92], [-3.62, 5.3, 44.79], [2.77, 6.0, 44.85], [-1.22, 4.59, 44.78], [0.2, 6.65, 44.64], [-0.66, 3.2, 42.76], [-4.26, 6.72, 42.65], [-0.24, 8.12, 42.66], [3.15, 4.58, 42.63], [0.32, 6.71, 40.7], [-1.27, 4.59, 40.62], [2.72, 5.99, 40.63], [-3.83, 5.23, 40.54], [-8.69, 13.05, 38.65], [1.7, 2.47, 38.56], [-4.29, 6.68, 38.57], [-0.87, 3.11, 38.49], [-3.73, 5.28, 36.59], [2.66, 5.98, 36.51], [-1.33, 4.55, 36.52], [0.1, 6.62, 36.44], [-0.77, 3.15, 34.54], [-4.35, 6.67, 34.46], [1.63, 2.43, 34.46], [3.06, 4.5, 34.38], [0.19, 6.67, 32.49], [-1.39, 4.55, 32.4], [2.6, 5.94, 32.41], [-3.95, 5.19, 32.33], [-8.76, 12.94, 30.5], [-0.41, 8.08, 30.4], [-4.39, 6.63, 30.26], [-1.0, 3.09, 30.25], [-3.89, 5.31, 28.1], [2.65, 5.83, 28.37], [-1.51, 4.48, 28.2], [0.07, 6.44, 28.34], [-0.88, 3.23, 26.12], [3.63, 9.78, 27.13], [-0.47, 8.31, 26.96], [3.09, 4.52, 26.22]], "relaxed_positions_A": [[0.82, 4.18, 6.69], [-7.7, 8.68, 6.86], [-8.18, 10.79, 6.75], [-5.42, 14.3, 6.89], [1.49, 2.15, 7.04], [4.52, 6.4, 7.1], [2.39, 6.8, 6.92], [-3.69, 10.32, 7.26], [-1.26, 4.06, 7.25], [-9.72, 8.46, 7.31], [1.67, 5.23, 8.43], [5.14, 7.65, 8.7], [-6.84, 9.21, 8.74], [-8.01, 13.58, 8.71], [-7.67, 11.38, 8.83], [-1.66, 7.12, 8.78], [-5.51, 11.78, 9.0], [2.0, 3.0, 8.99], [-0.47, 5.26, 8.98], [-4.64, 9.68, 9.11], [-0.73, 8.37, 10.42], [4.28, 6.45, 10.53], [1.98, 6.26, 10.49], [-0.46, 2.25, 10.7], [-1.48, 4.24, 10.76], [-7.48, 8.45, 10.77], [-5.51, 14.67, 10.83], [-7.98, 10.66, 10.98], [-10.26, 10.46, 10.99], [-5.25, 8.52, 11.09], [-1.3, 7.26, 12.43], [-5.53, 11.63, 12.5], [-7.99, 13.93, 12.51], [-0.46, 5.14, 12.59], [1.69, 5.57, 12.67], [-4.29, 9.8, 12.67], [2.01, 3.4, 12.75], [0.84, 7.68, 12.82], [-11.12, 9.24, 12.83], [-7.68, 11.77, 12.91], [3.83, 8.46, 14.18], [-4.68, 12.83, 14.26], [-2.28, 6.58, 14.26], [-8.26, 10.25, 14.41], [4.49, 6.35, 14.5], [-10.47, 10.58, 14.5], [-0.71, 2.44, 14.58], [2.28, 6.11, 14.74], [1.69, 8.32, 14.74], [-6.82, 12.7, 14.82], [-4.29, 9.38, 16.09], [2.15, 3.45, 16.17], [-0.84, 5.01, 16.17], [-10.98, 9.29, 16.25], [-1.69, 7.12, 16.33], [-7.68, 11.35, 16.33], [0.46, 7.55, 16.41], [5.0, 7.22, 16.49], [-6.44, 9.52, 16.5], [1.3, 5.43, 16.57], [-6.69, 12.6, 17.84], [1.3, 2.26, 17.92], [-3.97, 10.53, 17.93], [2.53, 6.49, 18.08], [-7.48, 8.46, 18.16], [-1.5, 4.23, 18.16], [-8.52, 10.43, 18.25], [-2.01, 6.39, 18.4], [-7.28, 14.67, 18.41], [0.71, 4.32, 18.48], [-7.29, 11.52, 19.77], [0.44, 7.38, 19.83], [-10.97, 9.66, 19.85], [-6.43, 9.38, 19.87], [-4.31, 9.83, 20.02], [1.72, 5.56, 19.99], [5.04, 7.63, 20.06], [-5.13, 11.94, 20.25], [-8.13, 13.5, 20.1], [-1.72, 7.58, 20.2], [1.01, 4.17, 21.6], [-7.63, 8.56, 21.54], [-8.32, 10.72, 21.53], [-5.23, 14.48, 21.85], [-10.47, 10.49, 21.85], [4.48, 6.39, 21.86], [2.29, 6.69, 21.91], [-3.75, 10.36, 22.17], [-1.25, 4.2, 22.07], [-9.76, 8.4, 22.17], [1.79, 5.17, 23.35], [5.23, 7.86, 23.36], [-6.58, 9.37, 23.19], [-8.03, 13.18, 23.03], [-7.73, 11.2, 23.56], [-1.69, 7.18, 23.54], [-5.56, 11.69, 24.14], [-9.95, 10.93, 24.02], [-0.29, 5.64, 23.63], [-4.68, 9.61, 23.89], [-2.17, 12.64, 6.69], [1.28, 8.68, 6.86], [0.79, 10.79, 6.75], [-2.43, 5.84, 6.89], [-1.5, 10.62, 7.04], [-4.45, 6.4, 7.1], [-6.59, 6.8, 6.92], [-0.7, 1.86, 7.26], [-4.25, 12.52, 7.25], [-0.75, 8.46, 7.31], [-7.3, 5.23, 8.43], [-3.83, 7.65, 8.7], [2.14, 9.21, 8.74], [-5.02, 5.12, 8.71], [1.31, 11.38, 8.83], [-4.65, 15.59, 8.78], [-2.52, 3.32, 9.0], [-0.99, 11.46, 8.99], [-3.46, 13.73, 8.98], [-1.65, 1.22, 9.11], [-9.7, 8.37, 10.42], [-4.69, 6.45, 10.53], [-6.99, 6.26, 10.49], [-3.45, 10.72, 10.7], [-4.47, 12.7, 10.76], [1.49, 8.45, 10.77], [-2.52, 6.21, 10.83], [0.99, 10.66, 10.98], [-1.29, 10.46, 10.99], [3.72, 8.52, 11.09], [-4.29, 15.72, 12.43], [-2.53, 3.17, 12.5], [-5.0, 5.47, 12.51], [-3.45, 13.6, 12.59], [-7.28, 5.57, 12.67], [-1.3, 1.34, 12.67], [-0.98, 11.86, 12.75], [-8.13, 7.68, 12.82], [-2.15, 9.24, 12.83], [1.3, 11.77, 12.91], [-5.14, 8.46, 14.18], [-1.69, 4.37, 14.26], [-5.27, 15.04, 14.26], [0.71, 10.25, 14.41], [-4.49, 6.35, 14.5], [-1.5, 10.58, 14.5], [-3.7, 10.9, 14.58], [-6.69, 6.11, 14.74], [-7.28, 8.32, 14.74], [-3.83, 4.24, 14.82], [4.68, 9.38, 16.09], [-0.84, 11.91, 16.17], [-3.83, 13.47, 16.17], [-2.01, 9.29, 16.25], [-4.68, 15.58, 16.33], [1.3, 11.35, 16.33], [-8.52, 7.55, 16.41], [-3.97, 7.22, 16.49], [2.53, 9.52, 16.5], [-1.69, 13.89, 16.57], [-3.7, 4.14, 17.84], [-1.69, 10.72, 17.92], [-0.98, 2.07, 17.93], [-6.44, 6.49, 18.08], [1.5, 8.46, 18.16], [-4.49, 12.69, 18.16], [0.46, 10.43, 18.25], [-5.0, 14.85, 18.4], [-4.29, 6.21, 18.41], [-2.28, 12.78, 18.48], [-4.26, 3.03, 19.75], [-8.51, 7.37, 19.8], [-2.05, 9.72, 19.85], [2.55, 9.38, 19.9], [-1.29, 1.34, 19.98], [-7.29, 5.55, 19.99], [-3.99, 7.63, 20.1], [-2.11, 3.5, 20.14], [-5.14, 5.0, 20.16], [-4.68, 15.98, 20.23], [-2.26, 12.75, 21.57], [1.28, 8.61, 21.57], [0.65, 10.8, 21.51], [-2.29, 6.12, 21.75], [-1.52, 10.63, 21.86], [-4.5, 6.31, 21.86], [-6.68, 6.61, 21.88], [-0.69, 1.96, 21.99], [-4.33, 12.54, 22.28], [-0.88, 8.52, 22.18], [-1.27, 13.59, 23.4], [-3.89, 7.6, 23.54], [2.23, 9.3, 23.32], [-5.03, 5.11, 23.75], [1.25, 11.34, 23.56], [-4.75, 15.64, 23.57], [-2.66, 3.33, 23.32], [-0.94, 11.53, 23.68], [-3.35, 13.81, 24.03], [-1.79, 1.31, 23.65], [-6.57, 7.48, 46.85], [1.62, 2.85, 46.13], [-6.28, 12.73, 46.05], [-4.89, 14.64, 46.7], [4.37, 8.1, 44.56], [-7.18, 8.8, 44.63], [-5.19, 15.85, 44.55], [-9.75, 9.45, 44.42], [-4.64, 14.46, 42.54], [3.73, 9.52, 42.43], [1.77, 2.46, 42.44], [-6.81, 7.38, 42.41], [-9.64, 9.51, 40.48], [-5.24, 15.85, 40.4], [-7.23, 8.78, 40.4], [4.16, 8.03, 40.32], [-6.68, 7.39, 38.43], [-2.28, 13.73, 38.34], [3.7, 9.48, 38.35], [-4.84, 14.37, 38.27], [4.26, 8.08, 36.37], [-7.29, 8.78, 36.29], [-5.3, 15.81, 36.3], [-9.86, 9.42, 36.21], [-4.75, 14.41, 34.32], [3.64, 9.47, 34.24], [-2.34, 13.69, 34.24], [-6.9, 7.3, 34.16], [-9.76, 9.47, 32.26], [-5.36, 15.81, 32.18], [-7.36, 8.74, 32.19], [4.04, 7.99, 32.11], [-6.77, 7.35, 30.17], [1.62, 2.38, 30.07], [3.51, 9.53, 30.27], [-4.89, 14.27, 30.14], [4.21, 7.95, 28.52], [-7.36, 8.64, 27.95], [-5.34, 15.93, 28.38], [-9.9, 9.45, 27.88], [-5.14, 14.87, 26.28], [-6.19, 12.53, 26.07], [1.58, 2.65, 25.92], [-7.16, 7.34, 25.64], [1.41, 10.3, 46.85], [-2.37, 14.13, 46.13], [-4.29, 7.09, 46.05], [-2.89, 9.0, 46.7], [-5.6, 10.92, 44.56], [0.79, 11.62, 44.63], [-3.2, 10.21, 44.55], [-1.77, 12.27, 44.42], [-2.64, 8.82, 42.54], [-6.24, 12.34, 42.43], [-2.22, 13.74, 42.44], [1.17, 10.2, 42.41], [-1.66, 12.33, 40.48], [-3.24, 10.21, 40.4], [0.74, 11.61, 40.4], [-5.81, 10.85, 40.32], [1.3, 10.21, 38.43], [-0.28, 8.08, 38.34], [-6.27, 12.3, 38.35], [-2.85, 8.73, 38.27], [-5.71, 10.9, 36.37], [0.68, 11.6, 36.29], [-3.31, 10.17, 36.3], [-1.88, 12.24, 36.21], [-2.75, 8.77, 34.32], [-6.33, 12.29, 34.24], [-0.35, 8.05, 34.24], [1.08, 10.12, 34.16], [-1.78, 12.29, 32.26], [-3.37, 10.17, 32.18], [0.62, 11.56, 32.19], [-5.93, 10.81, 32.11], [1.12, 10.24, 30.19], [-2.33, 13.64, 30.05], [-6.34, 12.21, 30.09], [-2.96, 8.68, 30.05], [-5.77, 10.81, 28.04], [0.49, 11.69, 28.04], [-3.36, 10.13, 28.07], [-2.09, 12.27, 27.77], [-2.78, 8.73, 26.07], [-4.63, 6.48, 25.45], [-2.91, 14.05, 26.0], [1.11, 9.98, 26.14], [-8.56, 13.12, 46.85], [-0.37, 8.49, 46.13], [3.69, 9.91, 46.05], [-0.9, 3.36, 46.7], [-3.6, 5.28, 44.56], [2.79, 5.98, 44.63], [-1.2, 4.56, 44.55], [0.22, 6.63, 44.42], [-0.65, 3.18, 42.54], [-4.25, 6.7, 42.43], [-0.23, 8.1, 42.44], [3.16, 4.56, 42.41], [0.33, 6.69, 40.48], [-1.25, 4.57, 40.4], [2.74, 5.96, 40.4], [-3.81, 5.21, 40.32], [-8.67, 13.03, 38.43], [1.71, 2.44, 38.34], [-4.27, 6.66, 38.35], [-0.85, 3.09, 38.27], [-3.72, 5.26, 36.37], [2.68, 5.96, 36.29], [-1.31, 4.53, 36.3], [0.11, 6.6, 36.21], [-0.76, 3.13, 34.32], [-4.33, 6.65, 34.24], [1.65, 2.41, 34.24], [3.07, 4.48, 34.16], [0.21, 6.65, 32.26], [-1.37, 4.53, 32.18], [2.62, 5.92, 32.19], [-3.94, 5.17, 32.11], [-8.74, 12.93, 30.29], [-0.4, 8.06, 30.16], [-4.38, 6.6, 30.04], [-0.97, 3.07, 30.04], [-3.86, 5.29, 27.88], [2.66, 5.84, 28.17], [-1.5, 4.44, 28.0], [0.06, 6.42, 28.08], [-0.85, 3.19, 25.91], [3.6, 9.75, 26.88], [-0.5, 8.3, 26.71], [3.11, 4.57, 26.0]], "largest_force_eV_per_A": 0.029}, "run_times": ["structure search with the learned potential PET-MAD and D3 (332 atoms): 1,510 s on 16 vCPUs (AMD EPYC).", "r²SCAN+rVV10 potentials and edges of a bulk crystal in our DFT code, 2 runs (4 to 40 atoms): 6 to 13 s each on 16 vCPUs (AMD EPYC).", "HSE06 band edges of a bulk crystal in our DFT code (40 atoms): 82 s on 60 vCPUs (AMD EPYC).", "HSE06 band edges of a bulk crystal in our DFT code (4 atoms): 7 s on 16 vCPUs (AMD EPYC).", "r²SCAN+rVV10 relaxation of a slab in our DFT code, 4 runs (132 to 332 atoms): 229 to 3,968 s each on 16 vCPUs (AMD EPYC, Intel Xeon).", "r²SCAN+rVV10 single point of a slab in our DFT code (332 atoms): 434 s on 60 vCPUs (AMD EPYC).", "r²SCAN+rVV10 single point of a slab in our DFT code, 4 runs (132 to 332 atoms): 116 to 1,231 s each on 16 vCPUs (AMD EPYC).", "r²SCAN+rVV10 relaxation of a slab in our DFT code (332 atoms): 3,176 s on 60 vCPUs (AMD EPYC).", "r²SCAN+rVV10 relaxation of a slab in our DFT code, with no result as it stopped with an error, 2 runs: 1,042 to 1,157 s each on 16 vCPUs (AMD EPYC).", "r²SCAN+rVV10 single point of a slab in our DFT code, with no result as it stopped with an error, 2 runs: 1,053 to 1,161 s each on 16 vCPUs (Intel Xeon)."]}